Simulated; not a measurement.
{"formula": "CrRh3Zn2", "space_group": "Cmmm", "property": "magnetic ground state among collinear orders", "method": {"name": "r²SCAN", "program": "dft", "known_error": "On metals of V to Ni other than oxides and halides in our tests, it told rightly whether a magnet has a net moment or is an antiferromagnet in 82 of 96, made strong magnets' net moments 14% too large on average, and gave moments to 13 of 22 that have no magnetic order. Its competing phases and elements may have used any of our builds. Put on one zero, their energies agreed within 0.13 meV per atom in nine of ten, but about one magnetic run in fifty ended in another state."}, "notes": ["The moments are spins alone, and a site's is that within a sphere whose radius is about 0.4 of its atom's shortest bond.", "A label such as Rh2 counts that element's sites, in the structure's order.", "Plain r²SCAN's moments in the antiferromagnetic metals that we tested were about right where the measured ones are large, but 1 to 2 μB too high where those are about 2 μB or less. Plain r²SCAN also gives moments, small or large, to many metals that have no magnetic order."], "caution": "Some of these results are doubtful; see the notes after them.", "structure": {"cell": {"a": 4.219, "b": 12.65, "c": 5.997}, "sites": [["Cr", "4i", 0, 0.1648, 0], ["Rh", "4k", 0, 0, 0.2494], ["Rh", "8n", 0, 0.3321, 0.2475], ["Zn", "2b", 0.5, 0, 0], ["Zn", "2c", 0.5, 0, 0.5], ["Zn", "4j", 0, 0.167, 0.5]], "relaxed_in": "r²SCAN", "starting_structure": "a guess, made by putting other elements into another crystal's structure, and relaxing or resizing it with learned potentials"}, "values": {"magnetic_order": "antiferromagnetic", "kind_of_order_is_decided_in_this_method": true, "net_moment_μB_per_formula_unit": 0.0, "site_moments_μB": {"Cr": [2.52, -2.52], "Rh2": [0.04, -0.04]}, "list_of_orders": [{"order": "the ground state's order (spins opposed in all of the Cr–Cr pairs at 3.06 Å, all at 4.13 Å and none at 5.98 Å)", "energy_meV_per_magnetic_atom": -65}, {"order": "spins opposed in half of the Cr–Cr pairs at 3.06 Å, all at 4.13 Å and all at 5.98 Å", "energy_meV_per_magnetic_atom": -58}, {"order": "spins opposed in all of the Cr–Cr pairs at 3.06 Å, all at 4.13 Å and all at 5.98 Å", "energy_meV_per_magnetic_atom": -55}, {"order": "spins opposed in all of the Cr–Cr pairs at 3.06 Å, none at 4.13 Å and none at 5.98 Å", "energy_meV_per_magnetic_atom": -55}, {"order": "parallel spins", "energy_meV_per_magnetic_atom": 0}]}, "ground_state": {"method": "r²SCAN", "program": "dft", "energy_above_hull_meV_per_atom": 0}, "notes_on_the_results": {"notes": ["By their coarse meshes of k-points, the list's energies can be several meV off.", "Spins are opposed in all of the Cr–Cr pairs at 3.02 Å and in all at 4.17 Å. The spins form alternating (010) layers, 2.1 to 4.2 Å apart.", "This is the lowest state found from 13 collinear starts. The list's distances and energies, per Cr, are from rougher runs with fewer k-points, on the structure relaxed from parallel spins. With the two compared states relaxed and with the full k-points, this state lies 71 meV per Cr below parallel spins. The list leaves out further states, from −51 up."]}}